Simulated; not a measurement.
{"series": "The cleavage of rock-salt TiN on (1 0 0), with guests between sites, 1 in 4 cells", "what_changes": "the guest", "about": "These values are gathered from the members' own records, and the series may have further members that aren't given here. A pair of members is compared in the methods that have both. The methods disagree on it if two put it in opposite orders, each by more than any stated margin, and it's otherwise too close to tell if one is within that margin. Signs are counted likewise. A percentage is null where the mean size is within the margin. Agreement between methods doesn't show that they're right.", "quantities": [{"quantity": "the change in the relaxed work of separation, in eV for each guest", "methods_and_checks": ["The work of separation is the energy to part the crystal at a cut, per unit area, and so is the sum of the two new faces' energies. The rigid one moves the two sides apart with no atom relaxed, and the traction is its slope with the opening. The relaxed work's change for each guest is the guest's energy on the new face less that in the crystal, which is the segregation energy in Rice and Wang's theory of embrittlement. A negative one weakens the crystal. The number of guests is fixed, as in a fast fracture, and every cell is neutral. r²SCAN relaxed a member in VASP 6.6.1 (a patched build), and any other functional is a single point on its structures, strained to its own lattice but for HSE06 and r²SCAN+rVV10. Values of this sort haven't been checked against measurements."], "agreement": {"margin": 0.03, "all methods": {"on_each_pair's_order": {"agree": 6, "disagree": 0}}, "PBEsol against r2SCAN": {"on_each_pair's_order": {"agree": 6, "disagree": 0}, "mean_difference": 0.21, "mean_absolute_difference_as_percent_of_the_mean_size": 5.9}, "RPBE against r2SCAN": {"on_each_pair's_order": {"agree": 6, "disagree": 0}, "mean_difference": 0.258, "mean_absolute_difference_as_percent_of_the_mean_size": 7.2}, "r2SCAN+rVV10 against r2SCAN": {"on_each_pair's_order": {"agree": 6, "disagree": 0}, "mean_difference": -0.02, "mean_absolute_difference_as_percent_of_the_mean_size": 1.1}}}, {"quantity": "the change in the peak of the rigid traction, in per cent"}]}